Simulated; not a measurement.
{"material": "Fm-3m PbS(100) on Amm2 BaTiO₃(100)", "family": "junctions of semiconductors and insulators", "design": {"substrate": "BaTiO3 Amm2", "film": "PbS", "fit": 1}, "method": "One abrupt interface between two stoichiometric slabs in vacuum, at 0 K, with the film strained to the substrate. Indices are on the axes of each space group's standard setting. Each crystal was relaxed beforehand in r²SCAN+rVV10 in VASP. The learned potential PET-MAD ranked its faces and endings, and with D3 chose the arrangement, and but for magnetic metals and some other magnets set the film's thinning and inner displacements and each slab's far face, which DFT holds as they are. r²SCAN+rVV10 in our DFT code (PAW, 480 eV, dipole correction) relaxed up to 6 Å on each side of the interface, and the same atoms of each slab alone, for up to three pairs of endings. The values are those of the pair with the highest work of separation less the cost of its two cuts, which is the potential's less what the bare slabs gain in DFT. Band edges are those of the unstrained bulk crystals in HSE06, plus any spin–orbit shift, lined up by the atoms' potentials in each slab's middle, and followed to the interface along any field there. The spin–orbit shifts of PbS are HSE06's own, on that build. They're how far the whole zone's edges move, against the mean potential, when the coupling is turned on. The spin–orbit shifts of BaTiO₃ are from r²SCAN in VASP.", "check_against_measurements": {"summary": "The valence offsets were compared with published measurements on 103 pairs, whatever face was measured, and the conduction offsets on 40, many of them derived from measured gaps. They were 0.91 and 0.93 eV off (root mean square). Half of the valence offsets were within 0.38 eV, but 19 missed by over 1 eV, and the worst by 3.9 eV. Sorted afterwards, those with a face that is said to be made neutral by a partly filled plane, or with a warning of a field, did no better than predicting no change, and those with a gap of over 6 eV were about 1.2 eV off. The work and the dipole are unchecked. About a fifth of the library was added after this comparison: most of its magnets, ordered alloys and semimetals, every crystal of over 24 atoms, and those with Pr, Nd or a noble gas.", "properties": {"valence offset": {"bar": "missed, with a mean error in a change of 0.92 eV, against a bar of 0.35 and 1.76 for predicting no change", "least_change_taken_as_resolved": "0.95 eV"}, "conduction offset": {"bar": "missed, with a mean error in a change of 0.70 eV, against a bar of 0.35 and 1.42 for predicting no change", "least_change_taken_as_resolved": "0.95 eV"}}}, "known_limit": "Our DFT code often warns that a k-mesh, which is shifted off Γ, lacks the crystal's symmetry. For 107 bulk crystals with that warning, the HSE06 gaps were within 0.1 eV of VASP's. Its effect on the slabs is untested.", "warnings": ["Nothing tests how far the two crystals would react in time, or whether this interface could be grown. Other faces, endings or oxygen contents can give very different values."], "caution": "Some of these results are doubtful; see the notes after them.", "substrate": {"formula": "BaTiO3", "space_group": "Amm2", "lattice_lengths_A": [3.972, 5.668, 5.683], "face": "(100)", "cells_in_the_ending": 1, "outer_planes_before_relaxing": "TiO₂, BaO at 2.0 Å", "on_the_relaxed_bare_face": "each element's outermost atom lies at a depth of 0.0 Å for O, 0.1 Å for Ti and 1.9 Å for Ba", "hse06_gap_eV": 3.52, "r2scan_rvv10_gap_without_spin_orbit_coupling_eV": 2.44, "spin_orbit_coupling_included": true, "bare_ionisation_energy_eV": 7.51, "bare_electron_affinity_eV": 3.99}, "film": {"formula": "PbS", "space_group": "Fm-3m", "lattice_lengths_A": [5.944, 5.944, 5.944], "face": "(100)", "cells_in_the_ending": 1, "outer_planes_before_relaxing": "PbS, PbS at 3.0 Å", "on_the_relaxed_bare_face": "each element's outermost atom lies at a depth of 0.0 Å for Pb and 0.2 Å for S", "note": "The lattice lengths are the unstrained crystal's, and the bare levels the strained film's.", "hse06_gap_eV": 0.3, "r2scan_rvv10_gap_without_spin_orbit_coupling_eV": 0.59, "spin_orbit_coupling_included": true, "bare_ionisation_energy_eV": 4.15, "bare_electron_affinity_eV": 3.85}, "fit": "1 cell of PbS(100) on 1 of BaTiO₃(100), with [01-1] along [011], in 16.1 Å² and 41 atoms; the film is strained by −4.4% and −4.6% in the plane and +1.3% along its normal", "values": {"valence_offset_eV": 2.82, "conduction_offset_eV": -0.39, "work_of_separation_J_per_m2": 1.41, "shortest_distance_across_A": 2.57, "interface_dipole_eV": -0.54, "alignment": "straddling (type I), with the lower conduction edge in PbS and the higher valence edge in PbS"}, "standard_errors": {}, "definitions": {"valence_offset_eV": "The film's valence edge less the substrate's.", "conduction_offset_eV": "The film's conduction edge less the substrate's.", "work_of_separation_J_per_m2": "The energy to part the interface into two relaxed slabs, with the film still strained.", "shortest_distance_across_A": "The shortest distance between an atom of the substrate and one of the film.", "interface_dipole_eV": "How far joining raises the film's levels against the substrate's, from where a common vacuum level puts them."}, "search": ["the learned potential PET-MAD, with D3's dispersion, relaxed 32 placings of 2 pairs of endings, and has a work of separation of 1.49 J/m² for this one", "BaTiO₃ ends, before relaxing and in one cell of its face, in TiO₂, BaO at 2.0 Å", "PbS ends, before relaxing and in one cell of its face, in PbS, PbS at 3.0 Å"], "other_endings": ["in the same DFT with BaTiO₃ ending in BaO, TiO₂ at 2.0 Å, which ranks 0.64 J/m² behind: valence offset +1.68 eV, conduction offset −1.53 eV, dipole +1.91 eV and work of separation 0.77 J/m², with a bare ionisation energy of 3.91 eV for BaTiO₃ and Pb–O nearest across (its joined cell's furthest atom, of S, moved 0.17 Å)"], "bonding": "shortest distance across 2.57 Å (S–Ti, the film's atom first); contacts within 1.17 times their covalent radii and 0.7 Å of both atoms' shortest: S–Ti 6.2 per nm² at 2.57 Å", "structure": {"cell_A": [[4.013, 0.0, 0.0], [0.011, 4.013, 0.0], [0.0, 0.0, 56.0]], "symbols": "Ba O Ti O O Ba O Ti O O Ba O Ti O O Ba O Ti O O Ba O Ti O O Pb S Pb S Pb S Pb S Pb S Pb S Pb S Pb S", "substrate_atoms": 25, "positions_from_the_learned_potential_A": [[0.02, 4.01, 7.4], [2.07, 2.06, 7.35], [1.98, 1.97, 9.24], [2.05, 0.07, 9.25], [0.07, 2.05, 9.25], [0.01, 0.0, 11.29], [2.07, 2.06, 11.28], [1.97, 1.97, 13.25], [2.06, 0.08, 13.25], [0.09, 2.06, 13.25], [0.01, 0.01, 15.24], [2.07, 2.06, 15.24], [1.97, 1.97, 17.22], [2.06, 0.08, 17.22], [0.09, 2.06, 17.22], [0.01, 0.01, 19.21], [2.07, 2.06, 19.21], [1.96, 1.96, 21.16], [2.06, 0.1, 21.2], [0.1, 2.06, 21.2], [0.01, 0.01, 23.19], [2.08, 2.08, 23.19], [1.96, 1.96, 25.1], [2.08, 0.12, 25.17], [0.12, 2.09, 25.17], [2.06, 2.05, 48.65], [0.05, 0.05, 48.49], [0.05, 0.05, 45.69], [2.06, 2.06, 45.81], [2.05, 2.06, 42.58], [0.04, 0.05, 42.58], [0.04, 0.05, 39.57], [2.05, 2.06, 39.57], [2.05, 2.06, 36.56], [0.04, 0.05, 36.56], [0.04, 0.05, 33.55], [2.05, 2.06, 33.55], [2.05, 2.06, 30.54], [0.04, 0.05, 30.51], [0.03, 0.03, 27.25], [2.08, 2.08, 27.69]], "relaxed_positions_A": [[0.02, 4.01, 7.4], [2.07, 2.06, 7.35], [1.98, 1.97, 9.24], [2.05, 0.07, 9.25], [0.07, 2.05, 9.25], [0.01, 0.0, 11.29], [2.07, 2.06, 11.28], [1.97, 1.97, 13.25], [2.06, 0.08, 13.25], [0.09, 2.06, 13.25], [0.01, 0.01, 15.24], [2.07, 2.06, 15.24], [1.97, 1.97, 17.22], [2.06, 0.08, 17.22], [0.09, 2.06, 17.22], [0.01, 0.01, 19.21], [2.07, 2.06, 19.21], [1.96, 1.95, 21.19], [2.06, 0.09, 21.2], [0.1, 2.06, 21.2], [0.0, 0.0, 23.21], [2.08, 2.07, 23.18], [1.95, 1.94, 25.12], [2.07, 0.11, 25.16], [0.11, 2.07, 25.16], [2.06, 2.05, 48.63], [0.05, 0.05, 48.47], [0.05, 0.05, 45.66], [2.06, 2.06, 45.78], [2.06, 2.06, 42.56], [0.04, 0.05, 42.56], [0.04, 0.05, 39.55], [2.06, 2.06, 39.55], [2.06, 2.06, 36.54], [0.04, 0.05, 36.54], [0.04, 0.05, 33.53], [2.06, 2.06, 33.53], [2.06, 2.06, 30.56], [0.05, 0.05, 30.41], [0.03, 0.03, 27.36], [2.08, 2.07, 27.69]], "largest_force_eV_per_A": 0.036}, "notes_on_the_results": {"warnings": ["Spin–orbit coupling may close or invert PbS's gap, so its edges may be out by a few tenths of an eV.", "The comparison with measurements had no search of the whole zone, and took every spin–orbit shift from r²SCAN, so it doesn't test how the edges of PbS are found here."]}, "run_times": ["structure search with the learned potential PET-MAD and D3 (41 atoms): 93 s on 16 vCPUs (AMD EPYC).", "r²SCAN+rVV10 potentials and edges of a bulk crystal in our DFT code, 2 runs (2 to 5 atoms): 5 to 17 s each on 16 vCPUs (AMD EPYC, Intel Xeon).", "HSE06 band edges of a bulk crystal in our DFT code, 2 runs (2 to 5 atoms): 8 to 19 s each on 16 vCPUs (AMD EPYC, Intel Xeon).", "r²SCAN+rVV10 relaxation of a slab in our DFT code, 5 runs (16 to 41 atoms): 18 to 63 s each on 16 vCPUs (AMD EPYC).", "r²SCAN+rVV10 single point of a slab in our DFT code, 5 runs (16 to 41 atoms): 12 to 39 s each on 16 vCPUs (AMD EPYC, Intel Xeon).", "HSE06 band edges of BaTiO₃, at listed points and over the zone, in our DFT code (5 atoms): 12 s on 16 vCPUs (Intel Xeon).", "HSE06 band edges of PbS, at listed points and over the zone, in our DFT code (2 atoms): 9 s on 16 vCPUs (AMD EPYC).", "HSE06 band edges of PbS over the zone, without and with spin–orbit coupling, each started from r²SCAN, in our DFT code (2 atoms): 54 s on 16 vCPUs (Intel Xeon)."]}